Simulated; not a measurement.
{"formula": "Pd19Ge12", "space_group": "C2", "property": "plasma frequency and Fermi velocity", "method": {"name": "r²SCAN", "program": "The DFT code and BoltzTraP2 26.3.1", "known_error": "In our tests on 28 metals, its plasma frequencies missed the measured ones by 13% in the median and were mostly too high, most of all in the magnets Fe and FeSn, at 1.7 and 2.6 times the measured."}, "notes": ["BoltzTraP2 interpolated the bands from 2398 irreducible k-points. The sums over the Fermi surface are at 300 K, without spin–orbit coupling. The plasma frequency is Drude's, unscreened. All electrons are taken to have one mean free path λ, which isn't calculated. Correlations that make electrons heavier are left out."], "structure": {"cell": {"a": 12.213, "b": 7.033, "c": 11.445, "beta": 91.47}, "sites": [["Pd", "2a", 0, 0, 0], ["Pd", "4c", 0.0091, 0.624, 0.6287], ["Pd", "4c", 0.0113, 0.2862, 0.7928], ["Pd", "4c", 0.0531, 0.6492, 0.8853], ["Pd", "4c", 0.1316, 0.1058, 0.3721], ["Pd", "4c", 0.1385, 0.103, 0.6262], ["Pd", "4c", 0.1667, 0.769, 0.2515], ["Pd", "4c", 0.1796, 0.4593, 0.4959], ["Pd", "4c", 0.1937, 0.0282, 0.875], ["Pd", "4c", 0.2, 0.1405, 0.1222], ["Ge", "2a", 0, 0.3519, 0], ["Ge", "2b", 0, 0.2802, 0.5], ["Ge", "4c", 0.0145, 0.9367, 0.764], ["Ge", "4c", 0.1379, 0.8063, 0.4974], ["Ge", "4c", 0.1722, 0.4801, 0.7331], ["Ge", "4c", 0.1732, 0.417, 0.2676], ["Ge", "4c", 0.1817, 0.7872, 0.0333]], "relaxed_in": "r²SCAN", "starting_structure": "a guess, made by putting other elements into another crystal's structure, and relaxing or resizing it with learned potentials"}, "values": {"plasma_frequency_eV": 2.48, "rms_fermi_velocity_1e5_m_per_s": 3.36, "resistivity_times_mean_free_path_1e-16_ohm_m2": 29.3, "lowest_plasma_frequency_eV": 2.28, "highest_plasma_frequency_eV": 2.64, "resistivity_times_mean_free_path_along_best_axis_1e-16_ohm_m2": 27.2, "resistivity_times_mean_free_path_along_worst_axis_1e-16_ohm_m2": 32.5}, "ground_state": {"method": "r²SCAN", "program": "dft", "energy_above_hull_meV_per_atom": 72, "magnetic_order": "none"}, "notes_on_the_results": {"notes": ["The plasma frequency is 2.64 eV at 10° from the normal to the bc plane, 2.52 along b and 2.28 at 10° from c, with a root mean square of 2.48. On their own k-mesh, these sums have 0.33 states per eV and atom at the Fermi level.", "The resistivity times λ is 27.2 × 10⁻¹⁶ Ω m² at 4° from the normal to the bc plane, 28.6 along b and 32.5 at 4° from c, with a harmonic mean of 29.3."]}, "run_times": {"this_property": ["r²SCAN single point with band energies, 15 runs (31 atoms, 96 k-points): from 1.7 min (bands at 50 k-points) to 9.2 min (bands at 446 k-points) on 16 vCPUs (Intel Xeon), summing to 98 min.", "BoltzTraP2, band interpolation and Boltzmann transport, 5 runs (31 atoms, 11 bands): from 3 s (50 irreducible k-points) to 25 s (2,398 irreducible k-points) on 4 vCPUs (AMD EPYC), summing to 40 s.", "Together these used 26 vCPU-hours."]}}